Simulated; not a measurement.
{"material": "Cmcm YSi(001) on Fd-3m MgAl₂O₄(110)", "family": "metals on semiconductors and insulators", "design": {"substrate": "MgAl2O4", "film": "YSi", "fit": 1}, "method": "One abrupt interface between two stoichiometric slabs in vacuum, at 0 K, with the film strained to the substrate. Indices are on the axes of each space group's standard setting. Each crystal was relaxed beforehand in r²SCAN+rVV10 in VASP. The learned potential PET-MAD ranked its faces and endings, and with D3 chose the arrangement, and but for magnetic metals and some other magnets set the film's thinning and inner displacements and each slab's far face, which DFT holds as they are. r²SCAN+rVV10 in our DFT code (PAW, 480 eV, dipole correction) relaxed up to 6 Å on each side of the interface, and the same atoms of each slab alone, for up to three pairs of endings. The values are those of the pair with the highest work of separation less the cost of its two cuts, which is the potential's less what the bare slabs gain in DFT. Band edges are those of the unstrained bulk crystals in HSE06, plus any spin–orbit shift from r²SCAN in VASP, lined up by the atoms' potentials in each slab's middle, and followed to the interface along any field there.", "check_against_measurements": {"summary": "The barriers were compared with published measurements on 249 pairs, whatever face was measured and with a pair's two barriers related by its measured gap, and were 0.45 eV off for electrons and 0.53 for holes (root mean square), with the largest misses on wide gaps. Their differences between two substrates under one metal beat predicting none, though for electrons only narrowly without the gaps of over 5 eV, but those between two metals on one substrate didn't: they were 0.44 eV off against 0.38, though 70% of those measured at 0.2 eV or more had the right sign. The works were compared with those of 62 pairs, mostly from liquid drops on ceramics or glass and then raised by 28% (the median by which the solid metals' calculated surface energies exceed their liquids' measured surface tensions), and were 0.76 J/m² too high on average, most of all on nitrides, SiC and diamond, and their differences were worse than predicting none (1.04 against 0.54 J/m²). The dipole is unchecked. Where two metals' barriers were calculated to differ by 0.65 eV or more, the measured difference was typically a third of that, so a ranking of metals is the calculation's, and may not hold in real contacts. The 25 electron barriers that were calculated at 0.6 eV or less, with 1.5 eV or more for holes, were 0.5 eV too low on average. About a fifth of the library was added after this comparison: most of its magnets, ordered alloys and semimetals, every crystal of over 24 atoms, and those with Pr, Nd or a noble gas. Eleven electron barriers with those metals, seven of them Cr's, were then 0.77 eV off, or 0.43 without Cr on BN, which was 2.2 eV too low. Three more were stopped unfinished.", "properties": {"electron barrier": {"bar": "missed, with an error in a change of substrate of 0.63 eV, against a bar of 0.40 and 1.31 for predicting no change", "least_change_taken_as_resolved": "0.65 eV"}, "hole barrier": {"bar": "missed, with an error in a change of substrate of 0.80 eV, against a bar of 0.40 and 1.71 for predicting no change", "least_change_taken_as_resolved": "0.8 eV"}}, "failed": {"a barrier's change between two metals on one substrate": "an error of 0.44 eV, against a bar of 0.40 and 0.38 for predicting no change", "work of separation": "an error in a change of 1.04 J/m², against a bar of 0.45 and 0.54 for predicting no change"}}, "known_limit": "Against measurements of liquid metals on crystals with a gap, this method's works of separation did worse than predicting no change. They are those of ideal, clean faces, and can be many times the measured ones, above all on diamond, SiC and nitrides. Our DFT code often warns that a k-mesh, which is shifted off Γ, lacks the crystal's symmetry. For 107 bulk crystals with that warning, the HSE06 gaps were within 0.1 eV of VASP's. Its effect on the slabs is untested.", "warnings": ["Nothing tests how far the two crystals would react in time, or whether this interface could be grown. Other faces, endings or oxygen contents can give very different values."], "caution": "Some of these results are doubtful; see the notes after them.", "substrate": {"formula": "MgAl2O4", "space_group": "Fd-3m", "lattice_lengths_A": [8.062, 8.062, 8.062], "face": "(110)", "cells_in_the_ending": 1, "outer_planes_before_relaxing": "AlO, O at 0.3 Å, Mg₂Al₂O₄ at 1.6 Å, Al₂O₂ at 2.9 Å (the cut goes through a plane of Al₂O₂, and leaves it partly filled, with AlO)", "on_the_relaxed_bare_face": "each element's outermost atom lies at a depth of 0.0 Å for O, 0.3 Å for Al and 1.2 Å for Mg", "hse06_gap_eV": 7.27, "r2scan_rvv10_gap_without_spin_orbit_coupling_eV": 6.22, "spin_orbit_coupling_included": false, "bare_ionisation_energy_eV": 8.06, "bare_electron_affinity_eV": 0.79}, "film": {"formula": "YSi", "space_group": "Cmcm", "lattice_lengths_A": [4.276, 10.526, 3.837], "face": "(001)", "cells_in_the_ending": 1, "outer_planes_before_relaxing": "YSi, YSi at 1.9 Å", "on_the_relaxed_bare_face": "each element's outermost atom lies at a depth of 0.0 Å for Si and 0.0 Å for Y", "note": "The lattice lengths are the unstrained crystal's, and the bare levels the strained film's.", "bare_work_function_eV": 3.25}, "fit": "4 cells of YSi(001) on 2 of MgAl₂O₄(110), with [1-10] along [1-10], in 91.9 Å² and 244 atoms; the film is strained by +3.6% and −1.4% in the plane and −0.1% along its normal", "values": {"electron_barrier_eV": 2.37, "hole_barrier_eV": 4.9, "work_of_separation_J_per_m2": 1.43, "shortest_distance_across_A": 2.16, "interface_dipole_eV": 0.09}, "standard_errors": {}, "definitions": {"electron_barrier_eV": "The substrate's conduction edge less the Fermi level.", "hole_barrier_eV": "The Fermi level less the substrate's valence edge.", "work_of_separation_J_per_m2": "The energy to part the interface into two relaxed slabs, with the film still strained.", "shortest_distance_across_A": "The shortest distance between an atom of the substrate and one of the film.", "interface_dipole_eV": "How far joining raises the film's levels against the substrate's, from where a common vacuum level puts them."}, "search": ["the learned potential PET-MAD, with D3's dispersion, relaxed 32 placings, and has a work of separation of 1.52 J/m² for this one", "MgAl₂O₄ ends, before relaxing and in one cell of its face, in AlO, O at 0.3 Å, Mg₂Al₂O₄ at 1.6 Å, Al₂O₂ at 2.9 Å (the cut goes through a plane of Al₂O₂, and leaves it partly filled, with AlO)", "YSi ends, before relaxing and in one cell of its face, in YSi, YSi at 1.9 Å"], "other_endings": [], "bonding": "shortest distance across 2.16 Å (Y–O, the film's atom first); contacts within 1.17 times their covalent radii and 0.7 Å of both atoms' shortest: Y–O 4.4 per nm² at 2.16–2.23 Å, Si–Al 1.1 per nm² at 2.60 Å", "structure": {"cell_A": [[5.7, 0.0, 0.0], [0.0, 16.123, 0.0], [0.0, 0.0, 44.8]], "symbols": "O Al O Mg Mg Al Al O O O O O O Al Al O O Mg Mg Al Al O O O O O O Al Al O O Mg Mg Al Al O O O O O O Al Al O O Mg Mg Al Al O O O O O O Al Al O O Mg Mg Al Al O O O O O O Al Al O O Mg Mg Al Al O O O O O O Al Al O O Mg Mg Al Al O O O O O Al O O Al O Mg Mg Al Al O O O O O O Al Al O O Mg Mg Al Al O O O O O O Al Al O O Mg Mg Al Al O O O O O O Al Al O O Mg Mg Al Al O O O O O O Al Al O O Mg Mg Al Al O O O O O O Al Al O O Mg Mg Al Al O O O O O O Al Al O O Mg Mg Al Al O O O O O Al O Y Si Y Si Y Si Y Si Y Si Y Si Y Si Y Si Y Si Y Si Y Si Y Si Y Si Y Si Y Si Y Si Y Si Y Si Y Si Y Si Y Si Y Si Y Si Y Si", "substrate_atoms": 196, "positions_from_the_learned_potential_A": [[3.7, 4.55, 6.65], [3.01, 3.0, 6.99], [2.93, 1.2, 6.86], [2.95, 5.98, 7.85], [5.48, 4.13, 7.91], [1.57, 0.89, 8.13], [4.17, 0.88, 8.27], [4.21, 2.74, 8.32], [4.38, 7.2, 8.17], [1.48, 2.97, 7.92], [1.4, 7.17, 8.06], [2.78, 1.15, 9.48], [0.07, 0.91, 9.19], [0.06, 6.99, 9.35], [2.87, 3.04, 9.62], [2.86, 4.9, 9.6], [0.0, 5.12, 9.57], [0.01, 1.99, 10.86], [2.85, 16.04, 10.96], [4.29, 5.06, 10.89], [1.42, 5.05, 10.88], [1.26, 6.92, 10.89], [1.56, 3.14, 10.91], [4.46, 6.94, 10.91], [4.14, 3.13, 10.97], [5.7, 5.15, 12.17], [2.85, 4.93, 12.17], [2.85, 3.02, 12.32], [5.7, 7.05, 12.32], [0.0, 0.9, 12.48], [2.85, 1.12, 12.48], [2.85, 6.05, 13.75], [5.7, 4.03, 13.75], [1.43, 1.01, 13.75], [4.28, 1.01, 13.75], [4.12, 2.91, 13.75], [4.43, 7.16, 13.75], [1.58, 2.91, 13.75], [1.27, 7.16, 13.75], [2.85, 1.12, 15.02], [5.7, 0.9, 15.02], [0.0, 7.05, 15.17], [2.85, 3.02, 15.17], [2.85, 4.93, 15.33], [5.7, 5.15, 15.33], [5.7, 2.02, 16.6], [2.85, 0.0, 16.6], [4.28, 5.04, 16.6], [1.43, 5.04, 16.6], [1.27, 6.95, 16.6], [1.58, 3.13, 16.6], [4.43, 6.95, 16.6], [4.12, 3.13, 16.6], [0.0, 5.15, 17.87], [2.85, 4.93, 17.87], [2.85, 3.02, 18.02], [0.0, 7.05, 18.02], [5.7, 0.9, 18.18], [2.85, 1.12, 18.18], [2.85, 6.05, 19.45], [0.0, 4.03, 19.45], [1.43, 1.01, 19.45], [4.28, 1.01, 19.45], [4.12, 2.91, 19.45], [4.43, 7.16, 19.45], [1.58, 2.91, 19.45], [1.27, 7.16, 19.45], [2.85, 1.12, 20.72], [0.0, 0.9, 20.72], [0.0, 7.05, 20.87], [2.85, 3.02, 20.87], [2.85, 4.93, 21.03], [0.0, 5.15, 21.03], [5.69, 2.01, 22.3], [2.84, 16.05, 22.23], [4.28, 5.05, 22.29], [1.43, 5.04, 22.29], [1.26, 6.92, 22.29], [1.56, 3.15, 22.29], [4.46, 6.94, 22.32], [4.12, 3.14, 22.28], [0.0, 5.13, 23.62], [2.86, 4.94, 23.6], [2.84, 3.05, 23.64], [0.07, 6.99, 23.8], [5.68, 0.95, 23.98], [2.76, 1.15, 23.73], [3.0, 6.11, 25.25], [5.55, 4.04, 25.22], [1.49, 0.95, 25.02], [4.12, 0.89, 24.94], [4.14, 2.73, 25.02], [4.44, 7.36, 25.08], [1.54, 2.96, 25.16], [1.43, 7.23, 25.02], [2.86, 1.14, 26.34], [2.93, 3.14, 26.37], [3.94, 4.73, 26.38], [3.7, 12.61, 6.65], [3.01, 11.06, 6.99], [2.93, 9.26, 6.86], [2.95, 14.05, 7.85], [5.48, 12.19, 7.91], [1.57, 8.95, 8.13], [4.17, 8.94, 8.27], [4.21, 10.8, 8.32], [4.38, 15.27, 8.17], [1.48, 11.03, 7.92], [1.4, 15.23, 8.06], [2.78, 9.21, 9.48], [0.07, 8.97, 9.19], [0.06, 15.05, 9.35], [2.87, 11.1, 9.62], [2.86, 12.96, 9.6], [0.0, 13.18, 9.57], [0.01, 10.05, 10.86], [2.85, 7.97, 10.96], [4.29, 13.12, 10.89], [1.42, 13.11, 10.88], [1.26, 14.99, 10.89], [1.56, 11.2, 10.91], [4.46, 15.0, 10.91], [4.14, 11.19, 10.97], [5.7, 13.21, 12.17], [2.85, 12.99, 12.17], [2.85, 11.08, 12.32], [5.7, 15.12, 12.32], [0.0, 8.96, 12.48], [2.85, 9.18, 12.48], [2.85, 14.11, 13.75], [5.7, 12.09, 13.75], [1.43, 9.07, 13.75], [4.28, 9.07, 13.75], [4.12, 10.98, 13.75], [4.43, 15.22, 13.75], [1.58, 10.98, 13.75], [1.27, 15.22, 13.75], [2.85, 9.18, 15.02], [5.7, 8.96, 15.02], [0.0, 15.12, 15.17], [2.85, 11.08, 15.17], [2.85, 12.99, 15.33], [5.7, 13.21, 15.33], [5.7, 10.08, 16.6], [2.85, 8.06, 16.6], [4.28, 13.1, 16.6], [1.43, 13.1, 16.6], [1.27, 15.01, 16.6], [1.58, 11.19, 16.6], [4.43, 15.01, 16.6], [4.12, 11.19, 16.6], [0.0, 13.21, 17.87], [2.85, 12.99, 17.87], [2.85, 11.08, 18.02], [0.0, 15.12, 18.02], [5.7, 8.96, 18.18], [2.85, 9.18, 18.18], [2.85, 14.11, 19.45], [0.0, 12.09, 19.45], [1.43, 9.07, 19.45], [4.28, 9.07, 19.45], [4.12, 10.98, 19.45], [4.43, 15.22, 19.45], [1.58, 10.98, 19.45], [1.27, 15.22, 19.45], [2.85, 9.18, 20.72], [0.0, 8.96, 20.72], [0.0, 15.12, 20.87], [2.85, 11.08, 20.87], [2.85, 12.99, 21.03], [0.0, 13.21, 21.03], [0.01, 10.13, 22.21], [2.85, 7.98, 22.22], [4.28, 13.12, 22.31], [1.41, 13.13, 22.29], [1.24, 14.98, 22.32], [1.57, 11.22, 22.23], [4.45, 15.0, 22.31], [4.12, 11.2, 22.32], [5.69, 13.16, 23.67], [2.86, 12.98, 23.59], [2.77, 11.13, 23.61], [5.68, 15.05, 23.85], [0.08, 9.03, 23.81], [2.86, 9.22, 23.75], [2.75, 14.1, 25.22], [0.05, 12.09, 25.38], [1.48, 9.02, 24.98], [4.3, 9.05, 24.75], [4.12, 10.74, 25.36], [4.29, 15.25, 25.05], [1.54, 10.92, 24.91], [1.3, 15.31, 25.1], [1.73, 9.44, 26.74], [2.66, 11.01, 26.48], [2.13, 12.73, 26.53], [4.61, 14.11, 38.11], [1.53, 15.39, 38.15], [1.64, 13.04, 36.24], [4.47, 11.88, 36.21], [4.51, 14.15, 34.3], [1.66, 15.33, 34.28], [1.62, 13.03, 32.37], [4.47, 11.86, 32.38], [4.45, 14.15, 30.49], [1.59, 15.35, 30.54], [1.47, 13.23, 28.53], [4.56, 11.86, 28.47], [3.18, 10.08, 38.11], [0.1, 11.36, 38.15], [0.22, 9.01, 36.24], [3.05, 7.85, 36.21], [3.08, 10.12, 34.3], [0.24, 11.3, 34.28], [0.24, 9.03, 32.38], [3.08, 7.85, 32.38], [3.12, 10.12, 30.39], [0.26, 11.26, 30.38], [0.31, 9.01, 28.43], [3.29, 7.8, 28.6], [1.76, 6.05, 38.11], [4.38, 7.33, 38.15], [4.49, 4.98, 36.24], [1.62, 3.82, 36.21], [1.66, 6.09, 34.3], [4.51, 7.27, 34.28], [4.5, 4.99, 32.39], [1.62, 3.83, 32.37], [1.7, 6.13, 30.42], [4.6, 7.26, 30.51], [4.38, 5.09, 28.48], [1.69, 3.7, 28.57], [0.33, 2.02, 38.11], [2.95, 3.3, 38.15], [3.07, 0.95, 36.24], [0.2, 15.91, 36.21], [0.23, 2.06, 34.3], [3.09, 3.23, 34.28], [3.04, 0.96, 32.4], [0.17, 15.92, 32.43], [0.2, 2.05, 30.47], [3.1, 3.22, 30.45], [2.91, 0.87, 28.54], [0.2, 15.89, 28.67]], "relaxed_positions_A": [[3.7, 4.55, 6.65], [3.01, 3.0, 6.99], [2.93, 1.2, 6.86], [2.95, 5.98, 7.85], [5.48, 4.13, 7.91], [1.57, 0.89, 8.13], [4.17, 0.88, 8.27], [4.21, 2.74, 8.32], [4.38, 7.2, 8.17], [1.48, 2.97, 7.92], [1.4, 7.17, 8.06], [2.78, 1.15, 9.48], [0.07, 0.91, 9.19], [0.06, 6.99, 9.35], [2.87, 3.04, 9.62], [2.86, 4.9, 9.6], [0.0, 5.12, 9.57], [0.01, 1.99, 10.86], [2.85, 16.04, 10.96], [4.29, 5.06, 10.89], [1.42, 5.05, 10.88], [1.26, 6.92, 10.89], [1.56, 3.14, 10.91], [4.46, 6.94, 10.91], [4.14, 3.13, 10.97], [5.7, 5.15, 12.17], [2.85, 4.93, 12.17], [2.85, 3.02, 12.32], [5.7, 7.05, 12.32], [0.0, 0.9, 12.48], [2.85, 1.12, 12.48], [2.85, 6.05, 13.75], [5.7, 4.03, 13.75], [1.43, 1.01, 13.75], [4.28, 1.01, 13.75], [4.12, 2.91, 13.75], [4.43, 7.16, 13.75], [1.58, 2.91, 13.75], [1.27, 7.16, 13.75], [2.85, 1.12, 15.02], [5.7, 0.9, 15.02], [0.0, 7.05, 15.17], [2.85, 3.02, 15.17], [2.85, 4.93, 15.33], [5.7, 5.15, 15.33], [5.7, 2.02, 16.6], [2.85, 0.0, 16.6], [4.28, 5.04, 16.6], [1.43, 5.04, 16.6], [1.27, 6.95, 16.6], [1.58, 3.13, 16.6], [4.43, 6.95, 16.6], [4.12, 3.13, 16.6], [0.0, 5.15, 17.87], [2.85, 4.93, 17.87], [2.85, 3.02, 18.02], [0.0, 7.05, 18.02], [5.7, 0.9, 18.18], [2.85, 1.12, 18.18], [2.85, 6.05, 19.45], [0.0, 4.03, 19.45], [1.43, 1.01, 19.45], [4.28, 1.01, 19.45], [4.12, 2.91, 19.45], [4.43, 7.16, 19.45], [1.58, 2.91, 19.45], [1.27, 7.16, 19.45], [2.85, 1.12, 20.72], [0.0, 0.9, 20.72], [0.0, 7.05, 20.87], [2.85, 3.02, 20.87], [2.85, 4.93, 21.03], [0.0, 5.15, 21.03], [5.7, 2.01, 22.32], [2.84, 16.05, 22.25], [4.28, 5.05, 22.31], [1.43, 5.05, 22.31], [1.26, 6.93, 22.28], [1.56, 3.15, 22.29], [4.45, 6.94, 22.31], [4.12, 3.14, 22.27], [-0.0, 5.13, 23.62], [2.87, 4.94, 23.6], [2.84, 3.05, 23.66], [0.06, 6.99, 23.8], [5.68, 0.94, 23.98], [2.77, 1.16, 23.73], [2.99, 6.11, 25.3], [5.55, 4.05, 25.25], [1.5, 0.95, 25.03], [4.12, 0.88, 24.95], [4.15, 2.73, 25.02], [4.43, 7.36, 25.07], [1.55, 2.97, 25.16], [1.42, 7.22, 25.01], [2.86, 1.14, 26.35], [2.93, 3.13, 26.39], [3.94, 4.72, 26.4], [3.7, 12.61, 6.65], [3.01, 11.06, 6.99], [2.93, 9.26, 6.86], [2.95, 14.05, 7.85], [5.48, 12.19, 7.91], [1.57, 8.95, 8.13], [4.17, 8.94, 8.27], [4.21, 10.8, 8.32], [4.38, 15.27, 8.17], [1.48, 11.03, 7.92], [1.4, 15.23, 8.06], [2.78, 9.21, 9.48], [0.07, 8.97, 9.19], [0.06, 15.05, 9.35], [2.87, 11.1, 9.62], [2.86, 12.96, 9.6], [0.0, 13.18, 9.57], [0.01, 10.05, 10.86], [2.85, 7.97, 10.96], [4.29, 13.12, 10.89], [1.42, 13.11, 10.88], [1.26, 14.99, 10.89], [1.56, 11.2, 10.91], [4.46, 15.0, 10.91], [4.14, 11.19, 10.97], [5.7, 13.21, 12.17], [2.85, 12.99, 12.17], [2.85, 11.08, 12.32], [5.7, 15.12, 12.32], [0.0, 8.96, 12.48], [2.85, 9.18, 12.48], [2.85, 14.11, 13.75], [5.7, 12.09, 13.75], [1.43, 9.07, 13.75], [4.28, 9.07, 13.75], [4.12, 10.98, 13.75], [4.43, 15.22, 13.75], [1.58, 10.98, 13.75], [1.27, 15.22, 13.75], [2.85, 9.18, 15.02], [5.7, 8.96, 15.02], [0.0, 15.12, 15.17], [2.85, 11.08, 15.17], [2.85, 12.99, 15.33], [5.7, 13.21, 15.33], [5.7, 10.08, 16.6], [2.85, 8.06, 16.6], [4.28, 13.1, 16.6], [1.43, 13.1, 16.6], [1.27, 15.01, 16.6], [1.58, 11.19, 16.6], [4.43, 15.01, 16.6], [4.12, 11.19, 16.6], [0.0, 13.21, 17.87], [2.85, 12.99, 17.87], [2.85, 11.08, 18.02], [0.0, 15.12, 18.02], [5.7, 8.96, 18.18], [2.85, 9.18, 18.18], [2.85, 14.11, 19.45], [0.0, 12.09, 19.45], [1.43, 9.07, 19.45], [4.28, 9.07, 19.45], [4.12, 10.98, 19.45], [4.43, 15.22, 19.45], [1.58, 10.98, 19.45], [1.27, 15.22, 19.45], [2.85, 9.18, 20.72], [0.0, 8.96, 20.72], [0.0, 15.12, 20.87], [2.85, 11.08, 20.87], [2.85, 12.99, 21.03], [0.0, 13.21, 21.03], [0.02, 10.13, 22.23], [2.85, 7.98, 22.24], [4.28, 13.12, 22.33], [1.41, 13.12, 22.31], [1.24, 14.98, 22.3], [1.58, 11.22, 22.23], [4.45, 15.0, 22.3], [4.12, 11.2, 22.32], [5.69, 13.16, 23.66], [2.86, 12.98, 23.6], [2.79, 11.13, 23.63], [5.69, 15.06, 23.85], [0.06, 9.01, 23.82], [2.87, 9.21, 23.76], [2.76, 14.1, 25.26], [0.1, 12.13, 25.42], [1.47, 9.01, 24.98], [4.3, 9.05, 24.78], [4.09, 10.77, 25.34], [4.29, 15.25, 25.04], [1.53, 10.9, 24.89], [1.32, 15.31, 25.07], [1.72, 9.43, 26.73], [2.62, 11.02, 26.48], [2.01, 12.73, 26.5], [4.59, 14.11, 38.17], [1.51, 15.4, 38.2], [1.63, 13.05, 36.29], [4.46, 11.88, 36.27], [4.49, 14.16, 34.36], [1.64, 15.33, 34.34], [1.57, 13.04, 32.41], [4.39, 11.89, 32.42], [4.41, 14.16, 30.51], [1.52, 15.37, 30.54], [1.43, 13.21, 28.53], [4.49, 11.88, 28.46], [3.16, 10.08, 38.17], [0.08, 11.37, 38.2], [0.2, 9.02, 36.29], [3.03, 7.85, 36.27], [3.07, 10.13, 34.36], [0.22, 11.3, 34.34], [0.21, 9.04, 32.41], [3.02, 7.87, 32.43], [3.08, 10.12, 30.42], [0.18, 11.28, 30.41], [0.34, 9.04, 28.43], [3.32, 7.81, 28.57], [1.74, 6.05, 38.17], [4.36, 7.34, 38.2], [4.48, 4.99, 36.29], [1.61, 3.82, 36.27], [1.64, 6.1, 34.36], [4.49, 7.27, 34.34], [4.47, 4.99, 32.41], [1.56, 3.84, 32.41], [1.69, 6.13, 30.44], [4.56, 7.28, 30.52], [4.36, 5.08, 28.5], [1.62, 3.73, 28.55], [0.31, 2.02, 38.17], [2.93, 3.31, 38.2], [3.05, 0.95, 36.29], [0.18, 15.91, 36.27], [0.22, 2.07, 34.36], [3.07, 3.24, 34.34], [3.0, 0.97, 32.43], [0.1, 15.94, 32.47], [0.15, 2.06, 30.48], [3.03, 3.24, 30.47], [2.9, 0.87, 28.55], [0.16, 15.88, 28.61]], "largest_force_eV_per_A": 0.044}, "notes_on_the_results": {"warnings": ["MgAl₂O₄'s bare levels, and so the dipole, are those of its partly filled plane, and may be far from a real surface's. So may the line-up, where the crystals hardly bond."]}, "run_times": ["structure search with the learned potential PET-MAD and D3 (244 atoms): 736 s on 16 vCPUs (AMD EPYC).", "r²SCAN+rVV10 potentials and edges of a bulk crystal in our DFT code (14 atoms): 4 s on 16 vCPUs (AMD EPYC).", "HSE06 band edges of a bulk crystal in our DFT code (14 atoms): 11 s on 16 vCPUs (Intel Xeon).", "r²SCAN+rVV10 relaxation of a slab in our DFT code, 3 runs (48 to 244 atoms): 46 to 1,127 s each on 16 vCPUs (AMD EPYC, Intel Xeon).", "r²SCAN+rVV10 single point of a slab in our DFT code, 3 runs (48 to 244 atoms): 23 to 350 s each on 16 vCPUs (AMD EPYC, Intel Xeon)."]}